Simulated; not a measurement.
{"material": "P-4m2 InGaSb₂(100) [zincblende (110)] on Cmc2₁ Bi₂SiO₅(110)", "family": "junctions of semiconductors and insulators", "design": {"substrate": "Bi2SiO5", "film": "InGaSb2", "fit": 1}, "method": "One abrupt interface between two stoichiometric slabs in vacuum, at 0 K, with the film strained to the substrate. Indices are on the axes of each space group's standard setting. Each crystal was relaxed beforehand in r²SCAN+rVV10 in VASP. The learned potential PET-MAD ranked its faces and endings, and with D3 chose the arrangement, and but for magnetic metals and some other magnets set the film's thinning and inner displacements and each slab's far face, which DFT holds as they are. r²SCAN+rVV10 in our DFT code (PAW, 480 eV, dipole correction) relaxed up to 6 Å on each side of the interface, and the same atoms of each slab alone, for up to three pairs of endings. The values are those of the pair with the highest work of separation less the cost of its two cuts, which is the potential's less what the bare slabs gain in DFT. Band edges are those of the unstrained bulk crystals in HSE06, plus any spin–orbit shift, lined up by the atoms' potentials in each slab's middle, and followed to the interface along any field there. The spin–orbit shifts of Bi₂SiO₅ and InGaSb₂ are HSE06's own, on that build. They're how far the whole zone's edges move, against the mean potential, when the coupling is turned on.", "check_against_measurements": {"summary": "The valence offsets were compared with published measurements on 103 pairs, whatever face was measured, and the conduction offsets on 40, many of them derived from measured gaps. They were 0.91 and 0.93 eV off (root mean square). Half of the valence offsets were within 0.38 eV, but 19 missed by over 1 eV, and the worst by 3.9 eV. Sorted afterwards, those with a face that is said to be made neutral by a partly filled plane, or with a warning of a field, did no better than predicting no change, and those with a gap of over 6 eV were about 1.2 eV off. The work and the dipole are unchecked. About a fifth of the library was added after this comparison: most of its magnets, ordered alloys and semimetals, every crystal of over 24 atoms, and those with Pr, Nd or a noble gas.", "properties": {"valence offset": {"bar": "missed, with a mean error in a change of 0.92 eV, against a bar of 0.35 and 1.76 for predicting no change", "least_change_taken_as_resolved": "0.95 eV"}, "conduction offset": {"bar": "missed, with a mean error in a change of 0.70 eV, against a bar of 0.35 and 1.42 for predicting no change", "least_change_taken_as_resolved": "0.95 eV"}}}, "known_limit": "Our DFT code often warns that a k-mesh, which is shifted off Γ, lacks the crystal's symmetry. For 107 bulk crystals with that warning, the HSE06 gaps were within 0.1 eV of VASP's. Its effect on the slabs is untested.", "warnings": ["Under this face, InGaSb₂'s ordered cell has planes with unlike shares of In and Ga, where a random alloy's are alike. So its bare levels and the values belong to this ordering and ending, and needn't be the alloy's.", "InGaSb₂ is a small ordered cell, which stands for a crystal whose mixed atoms are usually disordered. Its gap and band edges may differ from a random one's by a few tenths of an eV.", "Nothing tests how far the two crystals would react in time, or whether this interface could be grown. Other faces, endings or oxygen contents can give very different values."], "caution": "Some of these results are doubtful; see the notes after them.", "substrate": {"formula": "Bi2SiO5", "space_group": "Cmc2_1", "lattice_lengths_A": [15.134, 5.467, 5.31], "face": "(110)", "cells_in_the_ending": 1, "outer_planes_before_relaxing": "BiO, O₃ at 1.0 Å, Si at 1.4 Å, Bi at 1.7 Å", "on_the_relaxed_bare_face": "each element's outermost atom lies at a depth of 0.0 Å for Bi, 0.5 Å for O and 1.8 Å for Si", "hse06_gap_eV": 3.65, "r2scan_rvv10_gap_without_spin_orbit_coupling_eV": 3.26, "spin_orbit_coupling_included": true, "bare_ionisation_energy_eV": 5.96, "bare_electron_affinity_eV": 2.31}, "film": {"formula": "InGaSb2", "space_group": "P-4m2", "lattice_lengths_A": [4.445, 4.445, 6.388], "face": "(100)", "cells_in_the_ending": 1, "outer_planes_before_relaxing": "InSb, GaSb at 2.2 Å", "on_the_relaxed_bare_face": "each element's outermost atom lies at a depth of 0.0 Å for Sb, 0.7 Å for In and 2.4 Å for Ga", "note": "The lattice lengths are the unstrained crystal's, and the bare levels the strained film's.", "hse06_gap_eV": 0.08, "r2scan_rvv10_gap_without_spin_orbit_coupling_eV": 0.06, "spin_orbit_coupling_included": true, "bare_ionisation_energy_eV": 4.41, "bare_electron_affinity_eV": 4.33}, "fit": "3 cells of InGaSb₂(100) on 2 of Bi₂SiO₅(110), with [011] along [1-10], in 85.4 Å² and 188 atoms; the film is strained by +3.5% and −3.1% in the plane and −0.1% along its normal", "values": {"valence_offset_eV": 3.11, "conduction_offset_eV": -0.45, "work_of_separation_J_per_m2": 0.53, "shortest_distance_across_A": 2.09, "interface_dipole_eV": 1.56, "alignment": "straddling (type I), with the lower conduction edge in InGaSb₂ and the higher valence edge in InGaSb₂"}, "standard_errors": {}, "definitions": {"valence_offset_eV": "The film's valence edge less the substrate's.", "conduction_offset_eV": "The film's conduction edge less the substrate's.", "work_of_separation_J_per_m2": "The energy to part the interface into two relaxed slabs, with the film still strained.", "shortest_distance_across_A": "The shortest distance between an atom of the substrate and one of the film.", "interface_dipole_eV": "How far joining raises the film's levels against the substrate's, from where a common vacuum level puts them."}, "search": ["the learned potential PET-MAD, with D3's dispersion, relaxed 64 placings of 2 pairs of endings, and has a work of separation of 0.49 J/m² for this one", "Bi₂SiO₅ ends, before relaxing and in one cell of its face, in BiO, O₃ at 1.0 Å, Si at 1.4 Å, Bi at 1.7 Å", "InGaSb₂ ends, before relaxing and in one cell of its face, in InSb, GaSb at 2.2 Å", "InGaSb₂'s indices are on its ordered cell's axes, and its (100) is the (110) face of its parent zincblende"], "other_endings": ["in the same DFT with InGaSb₂ ending in GaSb, InSb at 2.2 Å, which ranks 0.12 J/m² behind: valence offset +2.30 eV, conduction offset −1.27 eV, dipole +0.89 eV and work of separation 0.41 J/m², with a bare ionisation energy of 4.56 eV for InGaSb₂ and Ga–O nearest across (its joined cell's furthest atom, of O, moved 1.22 Å; less sure, for a rearranged joined cell)"], "bonding": "shortest distance across 2.09 Å (In–O, the film's atom first); contacts within 1.17 times their covalent radii and 0.7 Å of both atoms' shortest: In–O 4.7 per nm² at 2.09–2.32 Å, Sb–O 1.2 per nm² at 2.13 Å, In–Bi 1.2 per nm² at 2.81 Å, Sb–Bi 2.3 per nm² at 2.91–3.36 Å", "structure": {"cell_A": [[0.0, 8.046, 0.0], [-10.62, 0.0, 0.0], [0.0, 0.0, 56.0]], "symbols": "Bi O O O O Si Bi O O Bi Si O O O O Bi Bi O O O O Si Bi O O Bi Si O O O O Bi Bi O O O O Si Bi O O Bi Si O O O O Bi Bi O O O O Si Bi O O Bi Si O O O O Bi Bi O O O O Si Bi O O Bi Si O O O O Bi Bi O O O O Si Bi O O Bi Si O O O O Bi Bi O O O O Si Bi O O Bi Si O O O O Bi Bi O O O O Si Bi O O Bi Si O O O O Bi Ga Sb In Sb Ga Sb In Sb Ga Sb In Sb Ga Sb In Sb Ga Sb In Sb Ga Sb In Sb Ga Sb In Sb Ga Sb In Sb Ga Sb In Sb Ga Sb In Sb Ga Sb In Sb Ga Sb In Sb Ga Sb In Sb Ga Sb In Sb Ga Sb In Sb", "substrate_atoms": 128, "positions_from_the_learned_potential_A": [[-5.77, 4.35, 6.93], [-1.99, 5.76, 7.42], [-1.61, 2.76, 7.52], [-4.65, 3.65, 8.53], [-2.11, 0.24, 8.55], [-2.26, 6.72, 8.69], [-5.58, 1.54, 8.72], [-3.8, 6.43, 9.26], [-1.17, 6.16, 9.82], [-2.87, 3.78, 10.04], [-4.96, 6.21, 10.43], [-4.61, 4.8, 11.11], [-1.21, 2.15, 10.53], [-3.88, 2.04, 10.72], [-4.89, 7.44, 11.45], [-2.66, 0.34, 11.6], [-5.32, 2.79, 12.28], [-2.26, 3.94, 12.35], [-1.2, 1.1, 13.16], [-3.86, 1.06, 13.26], [-2.26, 6.56, 13.29], [-2.37, 4.98, 13.58], [-5.29, 7.51, 13.91], [-3.79, 4.69, 14.38], [-1.13, 4.6, 14.62], [-2.63, 1.78, 15.08], [-5.03, 4.31, 15.42], [-4.92, 2.73, 15.7], [-1.2, 0.18, 15.74], [-3.86, 0.14, 15.83], [-4.92, 5.34, 16.65], [-2.63, 6.47, 16.78], [-5.29, 0.96, 17.36], [-2.26, 2.09, 17.49], [-1.2, 7.29, 18.3], [-3.86, 7.25, 18.4], [-2.26, 4.7, 18.43], [-2.37, 3.12, 18.72], [-5.29, 5.65, 19.06], [-3.79, 2.83, 19.52], [-1.13, 2.74, 19.76], [-2.63, 7.97, 20.22], [-5.03, 2.45, 20.56], [-4.92, 0.87, 20.85], [-1.2, 6.37, 20.88], [-3.86, 6.33, 20.98], [-4.93, 3.47, 21.81], [-2.62, 4.61, 21.88], [-5.29, 7.16, 22.5], [-2.38, 0.0, 22.84], [-1.14, 5.37, 23.35], [-3.75, 5.26, 23.7], [-2.11, 2.68, 23.22], [-2.32, 1.23, 23.87], [-5.36, 3.75, 24.16], [-3.68, 1.22, 24.82], [-1.03, 1.03, 24.89], [-2.42, 6.1, 25.23], [-4.9, 0.6, 25.74], [-4.74, 7.06, 25.88], [-1.39, 4.25, 25.65], [-3.41, 5.11, 27.02], [-4.92, 1.39, 27.17], [-2.39, 3.27, 27.21], [-0.46, 4.35, 6.93], [-7.3, 5.76, 7.42], [-6.92, 2.76, 7.52], [-9.96, 3.65, 8.53], [-7.42, 0.24, 8.55], [-7.57, 6.72, 8.69], [-0.27, 1.54, 8.72], [-9.11, 6.43, 9.26], [-6.48, 6.16, 9.82], [-8.18, 3.78, 10.04], [-10.27, 6.21, 10.43], [-9.92, 4.8, 11.11], [-6.52, 2.15, 10.53], [-9.19, 2.04, 10.72], [-10.2, 7.44, 11.45], [-7.97, 0.34, 11.6], [-0.01, 2.79, 12.28], [-7.57, 3.94, 12.35], [-6.51, 1.1, 13.16], [-9.17, 1.06, 13.26], [-7.57, 6.56, 13.29], [-7.68, 4.98, 13.58], [-10.6, 7.51, 13.91], [-9.1, 4.69, 14.38], [-6.44, 4.6, 14.62], [-7.94, 1.78, 15.08], [-10.34, 4.31, 15.42], [-10.23, 2.73, 15.7], [-6.51, 0.18, 15.74], [-9.17, 0.14, 15.83], [-10.23, 5.34, 16.65], [-7.94, 6.47, 16.78], [-10.6, 0.96, 17.36], [-7.57, 2.09, 17.49], [-6.51, 7.29, 18.3], [-9.17, 7.25, 18.4], [-7.57, 4.7, 18.43], [-7.68, 3.12, 18.72], [-10.6, 5.65, 19.06], [-9.1, 2.83, 19.52], [-6.44, 2.74, 19.76], [-7.94, 7.97, 20.22], [-10.34, 2.45, 20.56], [-10.23, 0.87, 20.85], [-6.51, 6.37, 20.88], [-9.17, 6.33, 20.98], [-10.19, 3.52, 21.74], [-7.91, 4.64, 21.85], [-10.59, 7.09, 22.51], [-7.54, 0.14, 22.74], [-6.49, 5.39, 23.45], [-9.15, 5.36, 23.48], [-7.45, 2.77, 23.52], [-7.6, 1.22, 23.93], [-10.58, 3.62, 24.07], [-8.99, 1.02, 24.81], [-6.28, 0.91, 24.9], [-8.2, 5.98, 25.35], [-10.31, 0.45, 25.66], [-10.29, 6.89, 25.51], [-6.25, 4.43, 26.23], [-9.06, 4.15, 25.93], [-10.31, 1.04, 27.14], [-7.63, 2.87, 26.88], [-5.05, 2.57, 48.21], [-3.99, 4.88, 49.07], [-4.71, 6.2, 46.65], [-3.96, 0.91, 46.49], [-4.79, 2.21, 44.33], [-3.89, 4.77, 44.33], [-4.75, 6.26, 42.11], [-3.99, 0.95, 42.11], [-4.79, 2.21, 39.89], [-3.89, 4.77, 39.89], [-4.75, 6.26, 37.67], [-3.99, 0.95, 37.67], [-4.79, 2.21, 35.44], [-3.89, 4.77, 35.44], [-4.69, 6.16, 33.08], [-3.98, 0.9, 33.21], [-4.63, 2.2, 30.95], [-4.06, 4.82, 30.65], [-5.23, 5.86, 27.69], [-3.95, 0.52, 28.85], [-8.59, 7.94, 48.21], [-7.53, 2.19, 49.07], [-8.25, 3.52, 46.65], [-7.5, 6.27, 46.49], [-8.33, 7.58, 44.33], [-7.43, 2.09, 44.33], [-8.29, 3.58, 42.11], [-7.53, 6.32, 42.11], [-8.33, 7.58, 39.89], [-7.43, 2.09, 39.89], [-8.29, 3.58, 37.67], [-7.53, 6.32, 37.67], [-8.33, 7.58, 35.44], [-7.43, 2.09, 35.44], [-8.29, 3.65, 33.26], [-7.47, 6.35, 33.26], [-8.24, 7.64, 31.07], [-7.3, 2.13, 31.12], [-8.28, 4.07, 29.36], [-7.74, 6.7, 28.66], [-1.51, 5.26, 48.21], [-0.45, 7.56, 49.07], [-1.17, 0.84, 46.65], [-0.42, 3.59, 46.49], [-1.25, 4.9, 44.33], [-0.35, 7.46, 44.33], [-1.21, 0.9, 42.11], [-0.45, 3.64, 42.11], [-1.25, 4.9, 39.89], [-0.35, 7.46, 39.89], [-1.21, 0.9, 37.67], [-0.45, 3.64, 37.67], [-1.25, 4.9, 35.44], [-0.35, 7.46, 35.44], [-1.2, 0.89, 33.2], [-0.46, 3.62, 33.29], [-1.51, 4.89, 31.22], [-0.29, 7.31, 31.07], [-0.95, 0.79, 28.86], [-0.4, 3.53, 29.31]], "relaxed_positions_A": [[-5.77, 4.35, 6.93], [-1.99, 5.76, 7.42], [-1.61, 2.76, 7.52], [-4.65, 3.65, 8.53], [-2.11, 0.24, 8.55], [-2.26, 6.72, 8.69], [-5.58, 1.54, 8.72], [-3.8, 6.43, 9.26], [-1.17, 6.16, 9.82], [-2.87, 3.78, 10.04], [-4.96, 6.21, 10.43], [-4.61, 4.8, 11.11], [-1.21, 2.15, 10.53], [-3.88, 2.04, 10.72], [-4.89, 7.44, 11.45], [-2.66, 0.34, 11.6], [-5.32, 2.79, 12.28], [-2.26, 3.94, 12.35], [-1.2, 1.1, 13.16], [-3.86, 1.06, 13.26], [-2.26, 6.56, 13.29], [-2.37, 4.98, 13.58], [-5.29, 7.51, 13.91], [-3.79, 4.69, 14.38], [-1.13, 4.6, 14.62], [-2.63, 1.78, 15.08], [-5.03, 4.31, 15.42], [-4.92, 2.73, 15.7], [-1.2, 0.18, 15.74], [-3.86, 0.14, 15.83], [-4.92, 5.34, 16.65], [-2.63, 6.47, 16.78], [-5.29, 0.96, 17.36], [-2.26, 2.09, 17.49], [-1.2, 7.29, 18.3], [-3.86, 7.25, 18.4], [-2.26, 4.7, 18.43], [-2.37, 3.12, 18.72], [-5.29, 5.65, 19.06], [-3.79, 2.83, 19.52], [-1.13, 2.74, 19.76], [-2.63, 7.97, 20.22], [-5.03, 2.45, 20.56], [-4.92, 0.87, 20.85], [-1.2, 6.37, 20.88], [-3.86, 6.33, 20.98], [-4.93, 3.48, 21.8], [-2.62, 4.59, 21.91], [-5.28, 7.15, 22.51], [-2.38, 0.03, 22.77], [-1.14, 5.38, 23.36], [-3.76, 5.29, 23.69], [-2.16, 2.71, 23.22], [-2.35, 1.25, 23.82], [-5.39, 3.78, 24.19], [-3.7, 1.19, 24.77], [-1.06, 1.02, 24.83], [-2.43, 6.11, 25.23], [-4.93, 0.59, 25.69], [-4.76, 7.05, 25.85], [-1.41, 4.25, 25.63], [-3.42, 5.1, 27.0], [-4.94, 1.38, 27.12], [-2.39, 3.28, 27.21], [-0.46, 4.35, 6.93], [-7.3, 5.76, 7.42], [-6.92, 2.76, 7.52], [-9.96, 3.65, 8.53], [-7.42, 0.24, 8.55], [-7.57, 6.72, 8.69], [-0.27, 1.54, 8.72], [-9.11, 6.43, 9.26], [-6.48, 6.16, 9.82], [-8.18, 3.78, 10.04], [-10.27, 6.21, 10.43], [-9.92, 4.8, 11.11], [-6.52, 2.15, 10.53], [-9.19, 2.04, 10.72], [-10.2, 7.44, 11.45], [-7.97, 0.34, 11.6], [-0.01, 2.79, 12.28], [-7.57, 3.94, 12.35], [-6.51, 1.1, 13.16], [-9.17, 1.06, 13.26], [-7.57, 6.56, 13.29], [-7.68, 4.98, 13.58], [-10.6, 7.51, 13.91], [-9.1, 4.69, 14.38], [-6.44, 4.6, 14.62], [-7.94, 1.78, 15.08], [-10.34, 4.31, 15.42], [-10.23, 2.73, 15.7], [-6.51, 0.18, 15.74], [-9.17, 0.14, 15.83], [-10.23, 5.34, 16.65], [-7.94, 6.47, 16.78], [-10.6, 0.96, 17.36], [-7.57, 2.09, 17.49], [-6.51, 7.29, 18.3], [-9.17, 7.25, 18.4], [-7.57, 4.7, 18.43], [-7.68, 3.12, 18.72], [-10.6, 5.65, 19.06], [-9.1, 2.83, 19.52], [-6.44, 2.74, 19.76], [-7.94, 7.97, 20.22], [-10.34, 2.45, 20.56], [-10.23, 0.87, 20.85], [-6.51, 6.37, 20.88], [-9.17, 6.33, 20.98], [-10.2, 3.53, 21.74], [-7.91, 4.64, 21.87], [-10.58, 7.1, 22.52], [-7.56, 0.17, 22.68], [-6.49, 5.4, 23.43], [-9.15, 5.38, 23.48], [-7.48, 2.79, 23.52], [-7.62, 1.23, 23.9], [-10.55, 3.65, 24.1], [-9.02, 1.01, 24.75], [-6.3, 0.87, 24.84], [-8.21, 6.02, 25.4], [-10.34, 0.46, 25.63], [-10.32, 6.9, 25.5], [-6.29, 4.48, 26.2], [-9.09, 4.2, 25.93], [-10.36, 1.09, 27.1], [-7.64, 2.86, 26.84], [-5.05, 2.56, 48.23], [-3.99, 4.87, 49.1], [-4.7, 6.19, 46.67], [-3.95, 0.9, 46.52], [-4.78, 2.2, 44.35], [-3.88, 4.77, 44.35], [-4.74, 6.25, 42.13], [-3.98, 0.94, 42.13], [-4.78, 2.2, 39.91], [-3.88, 4.77, 39.91], [-4.74, 6.25, 37.69], [-3.98, 0.94, 37.69], [-4.78, 2.2, 35.47], [-3.88, 4.77, 35.47], [-4.7, 6.15, 33.12], [-3.97, 0.9, 33.2], [-4.65, 2.22, 30.95], [-4.07, 4.85, 30.67], [-5.23, 5.9, 27.7], [-3.95, 0.52, 28.8], [-8.59, 7.93, 48.23], [-7.53, 2.18, 49.1], [-8.24, 3.51, 46.67], [-7.49, 6.26, 46.52], [-8.32, 7.57, 44.35], [-7.42, 2.08, 44.35], [-8.28, 3.57, 42.13], [-7.52, 6.31, 42.13], [-8.32, 7.57, 39.91], [-7.42, 2.08, 39.91], [-8.28, 3.57, 37.69], [-7.52, 6.31, 37.69], [-8.32, 7.57, 35.47], [-7.42, 2.08, 35.47], [-8.28, 3.64, 33.31], [-7.47, 6.35, 33.28], [-8.23, 7.66, 31.1], [-7.32, 2.16, 31.15], [-8.24, 4.06, 29.31], [-7.76, 6.72, 28.65], [-1.51, 5.25, 48.23], [-0.45, 7.55, 49.1], [-1.16, 0.83, 46.67], [-0.41, 3.58, 46.52], [-1.24, 4.89, 44.35], [-0.34, 7.45, 44.35], [-1.2, 0.89, 42.13], [-0.44, 3.63, 42.13], [-1.24, 4.89, 39.91], [-0.34, 7.45, 39.91], [-1.2, 0.89, 37.69], [-0.44, 3.63, 37.69], [-1.24, 4.89, 35.47], [-0.34, 7.45, 35.47], [-1.2, 0.86, 33.22], [-0.46, 3.61, 33.32], [-1.49, 4.84, 31.22], [-0.28, 7.29, 31.08], [-0.94, 0.81, 28.88], [-0.37, 3.55, 29.28]], "largest_force_eV_per_A": 0.039}, "notes_on_the_results": {"warnings": ["Spin–orbit coupling may close or invert InGaSb₂'s gap, so its edges may be out by a few tenths of an eV.", "The joined cell has rearranged, moving an atom of In in InGaSb₂ by 1.3 Å, and another search could end elsewhere.", "The comparison with measurements had no search of the whole zone, and took every spin–orbit shift from r²SCAN, so it doesn't test how the edges of Bi₂SiO₅ and InGaSb₂ are found here."]}, "run_times": ["structure search with the learned potential PET-MAD and D3 (188 atoms): 861 s on 16 vCPUs (AMD EPYC).", "r²SCAN+rVV10 potentials and edges of a bulk crystal in our DFT code, 2 runs (4 to 16 atoms): 4 to 6 s each on 16 vCPUs (AMD EPYC).", "HSE06 band edges of a bulk crystal in our DFT code, 2 runs (4 to 16 atoms): 6 to 21 s each on 16 vCPUs (AMD EPYC).", "r²SCAN+rVV10 relaxation of a slab in our DFT code, 5 runs (60 to 188 atoms): 74 to 717 s each on 16 vCPUs (AMD EPYC).", "r²SCAN+rVV10 single point of a slab in our DFT code, 5 runs (60 to 188 atoms): 45 to 390 s each on 16 vCPUs (AMD EPYC).", "HSE06 band edges of Bi₂SiO₅, at listed points and over the zone, in our DFT code (16 atoms): 19 s on 16 vCPUs (AMD EPYC).", "HSE06 band edges of Bi₂SiO₅ over the zone, without and with spin–orbit coupling, each started from r²SCAN, in our DFT code (16 atoms): 125 s on 16 vCPUs (Intel Xeon).", "HSE06 band edges of InGaSb₂, at listed points and over the zone, in our DFT code (4 atoms): 8 s on 16 vCPUs (AMD EPYC).", "HSE06 band edges of InGaSb₂ over the zone, without and with spin–orbit coupling, each started from r²SCAN, in our DFT code (4 atoms): 70 s on 16 vCPUs (Intel Xeon)."]}